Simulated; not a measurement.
{"series": "Defects on a site of Al in α-Al2O3, at the charge 0", "what_changes": "the guest", "about": "These values are gathered from the members' own records, and the series may have further members that aren't given here. A pair of members is compared in the methods that have both. The methods disagree on it if two put it in opposite orders, each by more than any stated margin, and it's otherwise too close to tell if one is within that margin. Signs are counted likewise. A percentage is null where the mean size is within the margin. Agreement between methods doesn't show that they're right.", "quantities": [{"quantity": "the relaxation volume, in Å³", "methods_and_checks": ["Plane-wave PAW DFT, from supercells' stresses, with each method on its own lattice. Against measurements, and as a share of their mean size, HSE06 missed the volumes of 12 dopants in Si, Ge, GaAs and diamond by 20% on average, the pressure shifts of 16 levels in Si, Ge, GaAs and InP by 19%, and the traceless dipoles of 6 defects in Si and diamond by 26%, with every clear sign right. Most of those levels' shifts are largely the band's own. No other host was checked, and so no oxide or nitride."], "members": [{"member": "Ag on a site of Al", "HSE06": 9.1, "DD-r²SCAN": 8.8, "r²SCAN": 9.5}, {"member": "As on a site of Al", "HSE06": 9.3, "DD-r²SCAN": 9.1, "r²SCAN": 9.4}, {"member": "Au on a site of Al", "HSE06": 10.9, "DD-r²SCAN": 10.7, "r²SCAN": 11.3}, {"member": "Be on a site of Al", "HSE06": 0.4, "DD-r²SCAN": 0.6, "r²SCAN": 0.1}, {"member": "Bi on a site of Al", "HSE06": 16.8, "DD-r²SCAN": 16.4, "r²SCAN": 17.1}, {"member": "C on a site of Al", "HSE06": -0.1, "DD-r²SCAN": -0.3, "r²SCAN": -0.2}, {"member": "Ca on a site of Al", "HSE06": 12.8, "DD-r²SCAN": 12.5, "r²SCAN": 12.4}, {"member": "Cd on a site of Al", "HSE06": 11.0, "r²SCAN": 11.2, "HSEsol": 10.5}, {"member": "Co on a site of Al", "HSE06": -0.1, "DD-r²SCAN": 0.6, "r²SCAN": 0.1}, {"member": "Cr on a site of Al", "HSE06": 3.1, "DD-r²SCAN": 3.3, "r²SCAN": 3.2}, {"member": "Cu on a site of Al", "HSE06": 2.2, "DD-r²SCAN": 1.8, "r²SCAN": 2.4}, {"member": "Fe on a site of Al", "HSE06": 4.2, "DD-r²SCAN": 4.3, "r²SCAN": 4.3}, {"member": "Ga on a site of Al", "HSE06": 2.9, "DD-r²SCAN": 2.7, "r²SCAN": 2.9, "HSEsol": 2.7}, {"member": "Hf on a site of Al", "HSE06": 11.3, "DD-r²SCAN": 11.3, "r²SCAN": 11.2}, {"member": "Hg on a site of Al", "HSE06": 12.7, "DD-r²SCAN": 12.4, "r²SCAN": 13.1}, {"member": "In on a site of Al", "HSE06": 10.2, "DD-r²SCAN": 9.9, "r²SCAN": 10.3, "HSEsol": 9.8}, {"member": "Ir on a site of Al", "HSE06": 6.7, "DD-r²SCAN": 6.8, "r²SCAN": 7.0}, {"member": "La on a site of Al", "HSE06": 18.0, "DD-r²SCAN": 18.0, "r²SCAN": 18.3, "HSEsol": 17.4}, {"member": "Li on a site of Al", "HSE06": 3.8, "DD-r²SCAN": 3.5, "r²SCAN": 3.8, "HSEsol": 3.5}, {"member": "Mg on a site of Al", "HSE06": 5.4, "DD-r²SCAN": 5.4, "HSEsol": 5.1}, {"member": "Mn on a site of Al", "HSE06": 4.0, "DD-r²SCAN": 4.0, "r²SCAN": 4.0}, {"member": "Mo on a site of Al", "HSE06": 9.1, "DD-r²SCAN": 9.3, "r²SCAN": 9.3}, {"member": "Na on a site of Al", "HSE06": 9.7, "DD-r²SCAN": 9.2, "r²SCAN": 8.8, "HSEsol": 9.2}, {"member": "Nb on a site of Al", "HSE06": 10.5, "DD-r²SCAN": 10.6, "r²SCAN": 10.7}, {"member": "Ni on a site of Al", "HSE06": 1.3, "DD-r²SCAN": 1.2, "r²SCAN": 1.5}, {"member": "Os on a site of Al", "HSE06": 7.5, "DD-r²SCAN": 7.7, "r²SCAN": 7.7}, {"member": "P on a site of Al", "HSE06": 7.3, "DD-r²SCAN": 7.4, "r²SCAN": 7.5}, {"member": "Pb on a site of Al", "HSE06": 15.4, "DD-r²SCAN": 14.9, "r²SCAN": 15.7}, {"member": "Pd on a site of Al", "HSE06": 7.3, "DD-r²SCAN": 7.2, "r²SCAN": 7.7}, {"member": "Pt on a site of Al", "HSE06": 9.0, "DD-r²SCAN": 8.9, "r²SCAN": 9.4}, {"member": "Re on a site of Al", "HSE06": 8.5, "DD-r²SCAN": 8.7, "r²SCAN": 8.7}, {"member": "Rh on a site of Al", "HSE06": 5.4, "DD-r²SCAN": 5.4, "r²SCAN": 5.7}, {"member": "Ru on a site of Al", "HSE06": 6.3, "DD-r²SCAN": 6.5, "r²SCAN": 6.6}, {"member": "Sb on a site of Al", "HSE06": 14.2, "DD-r²SCAN": 13.8, "r²SCAN": 14.5}, {"member": "Sc on a site of Al", "HSE06": 7.8, "DD-r²SCAN": 7.8, "r²SCAN": 7.8, "HSEsol": 7.5}, {"member": "Ta on a site of Al", "HSE06": 10.7, "DD-r²SCAN": 10.7, "r²SCAN": 10.7}, {"member": "Tc on a site of Al", "HSE06": 7.6, "DD-r²SCAN": 7.8, "r²SCAN": 7.8}, {"member": "W on a site of Al", "HSE06": 9.7, "DD-r²SCAN": 9.8, "r²SCAN": 9.8}, {"member": "Y on a site of Al", "HSE06": 13.1, "DD-r²SCAN": 13.0, "r²SCAN": 13.2, "HSEsol": 12.6}, {"member": "Zn on a site of Al", "HSE06": 4.5, "r²SCAN": 4.2, "HSEsol": 3.9}, {"member": "Zr on a site of Al", "HSE06": 12.0, "DD-r²SCAN": 12.0, "r²SCAN": 12.1}, {"member": "vanadium on a site of Al", "HSE06": 4.4, "DD-r²SCAN": 4.5, "r²SCAN": 4.4}], "agreement": {"margin": 0.7, "all methods": {"on_each_member's_sign": {"agree": 39, "disagree": 0, "too_close_to_tell": 3}, "on_each_pair's_order": {"agree": 781, "disagree": 0, "too_close_to_tell": 80}}, "r²SCAN against HSE06": {"on_each_member's_sign": {"agree": 38, "disagree": 0, "too_close_to_tell": 3}, "on_each_pair's_order": {"agree": 748, "disagree": 0, "too_close_to_tell": 72}, "mean_difference": 0.115, "mean_absolute_difference_as_percent_of_the_mean_size": 2.7, "mean_absolute_difference_in_changes_between_members_as_percent_of_their_mean_size": 4.9}, "DD-r²SCAN against HSE06": {"on_each_member's_sign": {"agree": 37, "disagree": 0, "too_close_to_tell": 3}, "on_each_pair's_order": {"agree": 710, "disagree": 0, "too_close_to_tell": 70}, "mean_difference": -0.055, "mean_absolute_difference_as_percent_of_the_mean_size": 2.4, "mean_absolute_difference_in_changes_between_members_as_percent_of_their_mean_size": 5.2}, "HSEsol against HSE06": {"on_each_member's_sign": {"agree": 10, "disagree": 0}, "on_each_pair's_order": {"agree": 42, "disagree": 0, "too_close_to_tell": 3}, "mean_difference": -0.42, "mean_absolute_difference_as_percent_of_the_mean_size": 4.9, "mean_absolute_difference_in_changes_between_members_as_percent_of_their_mean_size": 3.0}}}]}